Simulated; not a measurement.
{"formula": "Sc10Ga3As3", "space_group": "P-62m", "property": "magnetic ordering temperature, exchange couplings and magnons", "method": {"name": "r²SCAN linear response, with a classical Monte Carlo", "program": "The DFT code and UppASD 6.0.2"}, "notes": ["The spins are turned slightly, with all the electrons free to relax, and the energy is mapped on E = −Σ J e·e over pairs of unit vectors, so a positive J favours parallel spins.", "The model leaves out anisotropy, which can hold a collinear order against a small gain.", "The Curie–Weiss temperature is much rougher than an ordering temperature, and can have the wrong sign where couplings compete.", "A coupling's neighbours are the number of such pairs that an atom of its first site has, on average.", "An element's sites are numbered as they come in the structure."], "caution": "Some of these results are doubtful; see the notes after them.", "values": {"curie_temperature_K": null, "mean_field_temperature_K": null, "curie_weiss_temperature_K": 33, "model_keeps_the_order": false, "magnon_bandwidth_meV": null, "mean_spins_with_what_they_induce_μB": {"Sc2": 0.23, "Sc3": 0.11}, "chief_couplings": [{"pair": "Sc3–Sc3", "distance_Å": 2.91, "neighbours": 1, "J_meV": 0.19}, {"pair": "Sc3–Sc3", "distance_Å": 2.99, "neighbours": 1, "J_meV": 0.88}, {"pair": "Sc2–Sc2", "distance_Å": 3.31, "neighbours": 2, "J_meV": 2.38}, {"pair": "Sc2–Sc2", "distance_Å": 5.33, "neighbours": 4, "J_meV": 0.4}, {"pair": "Sc2–Sc2", "distance_Å": 7.93, "neighbours": 2, "J_meV": -0.6}, {"pair": "Sc2–Sc2", "distance_Å": 7.93, "neighbours": 4, "J_meV": 0.09}, {"pair": "Sc2–Sc3", "distance_Å": 3.42, "neighbours": 4, "J_meV": 1.3}, {"pair": "Sc2–Sc3", "distance_Å": 5.18, "neighbours": 4, "J_meV": 0.24}, {"pair": "Sc2–Sc3", "distance_Å": 5.38, "neighbours": 4, "J_meV": -0.14}]}, "structure": {"cell": {"a": 7.934, "c": 5.906}, "sites": [["Sc", "3f", 0.2398, 0, 0], ["Sc", "3g", 0.7595, 0, 0.5], ["Sc", "4h", "1/3", "2/3", 0.2465], ["Ga", "3f", 0.6062, 0, 0], ["As", "3g", 0.3926, 0, 0.5]], "relaxed_in": "r²SCAN", "starting_structure": "a guess, made by putting other elements into another crystal's structure, and relaxing or resizing it with learned potentials"}, "ground_state": {"method": "r²SCAN", "program": "dft", "energy_above_hull_meV_per_atom": 0, "magnetic_order": "ferromagnetic", "kind_of_order_is_decided_in_this_method": false}, "notes_on_the_results": {"notes": ["No d or f shell in it has a moment of over 0.25 μB, so the model takes the atoms with the largest moments for its spins. Such moments needn't act as rigid spins, so its temperatures may be far off.", "In this calculation it is a metal.", "All of one atom's couplings add up to: Sc2 +11.2, Sc3 +5.41 meV. The model fades them out between 12 and 24 Å, and each sum is of the faded ones, though the chief couplings are given whole.", "Cooled in UppASD, the model ends in a spiral with a period of about 34 Å, 0.17 meV per spin below this order. That gain is 4.2% of the cooled state's energy. In that state the Sc2–Sc3 pairs at 3.42 Å that are parallel in this order have a mean cosine of +0.94, and the Sc2–Sc2 pairs at 7.93 Å that are parallel in this order have a mean cosine of +0.54.", "In a classical Monte Carlo (UppASD) the cooled state orders at 15 K, against 35 K in mean field. Since that state isn't the collinear order that was calculated, neither of its temperatures is given as a value. Couplings from small turns may not hold so far from the calculated order, so they suggest only that turning some spins would lower it. Moments this small change their size as they turn, which the model leaves out, so the temperatures may be wrong by a factor of two or more.", "The response is on a k-mesh of 441 points, with a smearing of 0.1 eV.", "A metal's distant couplings converge slowly. In our test on 142 metals of up to 16 atoms, by the force theorem, a k-mesh 1.5 times as fine, with the couplings faded out by 36 Å, changed the mean-field temperature by a median 1%. It changed those stiffnesses and magnon speeds that we would give as values by a median 3%, and one in ten by over 14%, and it reversed the order's stability against small turns in 9 of the metals.", "The remaining notes are on the crystal's structure and ground state.", "The magnetic order is undecided, since the lowest states are too close to rank with confidence. DFT often gives a metal weak moments that the real one lacks, so this one's may not be real."]}, "run_times": {"this_property": ["r²SCAN single point (16 atoms, 80 k-points, spin-polarised, light settings): 27 s on 4 vCPUs (AMD EPYC).", "r²SCAN single point with exchange couplings (16 atoms, 441 k-points, spin-polarised): 42 min on 16 vCPUs (Intel Xeon).", "UppASD, classical Heisenberg Monte Carlo temperature scan with the model's ground state (7 spins and 4,307 couplings per cell, supercells of some thousands of spins): 12 min on 2 vCPUs (AMD EPYC).", "Together these used 12 vCPU-hours."]}}